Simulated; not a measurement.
{"series": "Reactions with Al(CH3)3 in the gas: exchange of ligands, by its Al–CH3, at a precursor's H", "what_changes": "the precursor, which may be a fragment of one or the product of its earlier exchanges, and may never have been made", "about": "These values are gathered from the members' own records, and the series may have further members that aren't given here. A pair of members is compared in the methods that have both. The methods disagree on it if two put it in opposite orders, each by more than any stated margin, and it's otherwise too close to tell if one is within that margin. Signs are counted likewise. A percentage is null where the mean size is within the margin. Agreement between methods doesn't show that they're right.", "quantities": [{"quantity": "the reaction's enthalpy at 298 K, in kJ/mol", "methods_and_checks": ["Single points in def2-TZVPD in PySCF, on ωB97X-D3(BJ) structures (or in a few cases ωB97X-V's) that the learned potential OrbMol-v2 proposed, with harmonic thermal terms. Each is one reaction of free molecules in the gas, which was listed by rule, and the pair may react faster in another way. Against measurements on small molecules, ωB97M-V missed three of our five marks. Its reaction enthalpies are off by 7 kJ/mol on average (8%) in 27 cases with no transition metal, which passed, and by 20 (24%) in 14 with one, which missed. Its 16 rates of abstraction are off threefold on average, which passed. Its 12 other rates are off twentyfold, and their changes between like cases by 106%, which missed. The worst are its only two of transition metals: Ti(NMe2)4 with NH3 is ten million times too slow, for no known reason, and Fe(CO)4 with H2, which changes spin, 20,000 times too fast. Its 20 activation energies are off by 7 kJ/mol (42%), which missed. In that order CCSD(T), which lacks that Ti case, is off by 6%, 16%, elevenfold, eightfold and 21%. Four more cases have no calculated rate. Nearly all the rates are of silanes and germanes, and none is of Mo, W, Ru, Rh or Ir, nor of an exchange between centres, a silylation, an addition to an oxo or a transfer of O."], "members": [{"member": "GeH(CH3)3 + Al(CH3)3 → Ge(CH3)4 + AlH(CH3)2", "ωB97M-V": 10.6, "PW6B95-D3(BJ)": 12.1, "PBE0-D3(BJ)": 11.3, "r²SCAN-D4": 13.2}, {"member": "GeH2(CH3)2 + Al(CH3)3 → GeH(CH3)3 + AlH(CH3)2", "ωB97M-V": 12.4, "PW6B95-D3(BJ)": 13.3, "PBE0-D3(BJ)": 12.8, "r²SCAN-D4": 14.8}, {"member": "GeH3CH3 + Al(CH3)3 → GeH2(CH3)2 + AlH(CH3)2", "ωB97M-V": 14.6, "PW6B95-D3(BJ)": 14.9, "PBE0-D3(BJ)": 14.6, "r²SCAN-D4": 16.8}, {"member": "GeH4 + Al(CH3)3 → GeH3CH3 + AlH(CH3)2", "ωB97M-V": 17.0, "PW6B95-D3(BJ)": 16.5, "PBE0-D3(BJ)": 16.4, "r²SCAN-D4": 19.0}, {"member": "IrH(CO)4 + Al(CH3)3 → Ir(CH3)(CO)4 + AlH(CH3)2", "ωB97M-V": 77.1, "PW6B95-D3(BJ)": 74.1, "PBE0-D3(BJ)": 75.9, "r²SCAN-D4": 75.4}, {"member": "MoH2(EtCp)2 + Al(CH3)3 → MoH(EtCp)2(CH3) + AlH(CH3)2 (EtCp is ethylcyclopentadienyl, C7H9)", "ωB97M-V": 82.4, "PW6B95-D3(BJ)": 78.3, "PBE0-D3(BJ)": 85.4, "r²SCAN-D4": 84.8}, {"member": "MoH2Cp2 + Al(CH3)3 → MoH(CH3)Cp2 + AlH(CH3)2 (Cp is cyclopentadienyl, C5H5)", "ωB97M-V": 83.3, "PW6B95-D3(BJ)": 80.1, "PBE0-D3(BJ)": 85.5, "r²SCAN-D4": 84.1}, {"member": "MoHCp(CO)3 + Al(CH3)3 → Mo(CH3)Cp(CO)3 + AlH(CH3)2 (Cp is cyclopentadienyl, C5H5)", "ωB97M-V": 82.6, "PW6B95-D3(BJ)": 80.1, "PBE0-D3(BJ)": 85.6, "r²SCAN-D4": 83.3}, {"member": "NbH3Cp2 + Al(CH3)3 → NbH2(CH3)Cp2 + AlH(CH3)2 (Cp is cyclopentadienyl, C5H5)", "ωB97M-V": 74.8, "PW6B95-D3(BJ)": 71.8, "PBE0-D3(BJ)": 77.3, "r²SCAN-D4": 76.1}, {"member": "RhH(CO)4 + Al(CH3)3 → Rh(CH3)(CO)4 + AlH(CH3)2", "ωB97M-V": 77.2, "PW6B95-D3(BJ)": 72.9, "PBE0-D3(BJ)": 75.8, "r²SCAN-D4": 73.7}, {"member": "SiH(CH3)2(N(CH3)2) + Al(CH3)3 → Si(CH3)3(N(CH3)2) + AlH(CH3)2", "ωB97M-V": -4.1, "PW6B95-D3(BJ)": -1.7, "PBE0-D3(BJ)": -2.9, "r²SCAN-D4": -2.0}, {"member": "SiH(CH3)3 + Al(CH3)3 → Si(CH3)4 + AlH(CH3)2", "ωB97M-V": -3.1, "PW6B95-D3(BJ)": -0.9, "PBE0-D3(BJ)": -2.4, "r²SCAN-D4": -1.2}, {"member": "SiH(N(CH3)2)3 + Al(CH3)3 → Si(CH3)(N(CH3)2)3 + AlH(CH3)2", "ωB97M-V": -3.7, "PW6B95-D3(BJ)": -1.3, "PBE0-D3(BJ)": -1.5, "r²SCAN-D4": -0.2}, {"member": "SiH2(CH3)(N(CH3)2) + Al(CH3)3 → SiH(CH3)2(N(CH3)2) + AlH(CH3)2", "ωB97M-V": -4.1, "PW6B95-D3(BJ)": -2.2, "PBE0-D3(BJ)": -3.4, "r²SCAN-D4": -2.4}, {"member": "SiH2Cl2 + Al(CH3)3 → SiHCl2CH3 + AlH(CH3)2", "ωB97M-V": -16.0, "PW6B95-D3(BJ)": -14.7, "PBE0-D3(BJ)": -16.1, "r²SCAN-D4": -14.9}, {"member": "SiH2I2 + Al(CH3)3 → SiHI2CH3 + AlH(CH3)2", "ωB97M-V": -13.2, "PW6B95-D3(BJ)": -11.7, "PBE0-D3(BJ)": -13.0, "r²SCAN-D4": -11.0}, {"member": "SiH3N(CH3)2 + Al(CH3)3 → SiH2(CH3)(N(CH3)2) + AlH(CH3)2", "ωB97M-V": -3.4, "PW6B95-D3(BJ)": -2.3, "PBE0-D3(BJ)": -3.5, "r²SCAN-D4": -1.9}, {"member": "SiHCl2CH3 + Al(CH3)3 → SiCl2(CH3)2 + AlH(CH3)2", "ωB97M-V": -15.0, "PW6B95-D3(BJ)": -13.0, "PBE0-D3(BJ)": -14.6, "r²SCAN-D4": -13.3}, {"member": "SiHCl3 + Al(CH3)3 → SiCl3CH3 + AlH(CH3)2", "ωB97M-V": -19.8, "PW6B95-D3(BJ)": -17.9, "PBE0-D3(BJ)": -19.6, "r²SCAN-D4": -18.3}, {"member": "SiHI2CH3 + Al(CH3)3 → SiI2(CH3)2 + AlH(CH3)2", "ωB97M-V": -13.3, "PW6B95-D3(BJ)": -11.1, "PBE0-D3(BJ)": -12.7, "r²SCAN-D4": -10.6}, {"member": "TaH3Cp2 + Al(CH3)3 → TaH2(CH3)Cp2 + AlH(CH3)2 (Cp is cyclopentadienyl, C5H5)", "ωB97M-V": 67.9, "PW6B95-D3(BJ)": 66.2, "PBE0-D3(BJ)": 71.4, "r²SCAN-D4": 70.8}, {"member": "WH2Cp2 + Al(CH3)3 → WH(CH3)Cp2 + AlH(CH3)2 (Cp is cyclopentadienyl, C5H5)", "ωB97M-V": 77.5, "PW6B95-D3(BJ)": 75.7, "PBE0-D3(BJ)": 80.0, "r²SCAN-D4": 79.8}], "agreement": {"margin": 4.0, "all methods": {"on_each_member's_sign": {"agree": 17, "disagree": 0, "too_close_to_tell": 5}, "on_each_pair's_order": {"agree": 197, "disagree": 0, "too_close_to_tell": 34}}, "PW6B95-D3(BJ) against ωB97M-V": {"on_each_member's_sign": {"agree": 17, "disagree": 0, "too_close_to_tell": 5}, "on_each_pair's_order": {"agree": 199, "disagree": 0, "too_close_to_tell": 32}, "mean_difference": -0.114, "mean_absolute_difference_as_percent_of_the_mean_size": 5.9, "mean_absolute_difference_in_changes_between_members_as_percent_of_their_mean_size": 5.9}, "PBE0-D3(BJ) against ωB97M-V": {"on_each_member's_sign": {"agree": 17, "disagree": 0, "too_close_to_tell": 5}, "on_each_pair's_order": {"agree": 200, "disagree": 0, "too_close_to_tell": 31}, "mean_difference": 0.936, "mean_absolute_difference_as_percent_of_the_mean_size": 3.5, "mean_absolute_difference_in_changes_between_members_as_percent_of_their_mean_size": 3.5}, "r²SCAN-D4 against ωB97M-V": {"on_each_member's_sign": {"agree": 17, "disagree": 0, "too_close_to_tell": 5}, "on_each_pair's_order": {"agree": 199, "disagree": 0, "too_close_to_tell": 32}, "mean_difference": 1.56, "mean_absolute_difference_as_percent_of_the_mean_size": 5.8, "mean_absolute_difference_in_changes_between_members_as_percent_of_their_mean_size": 3.2}}}, {"quantity": "the enthalpy of the fastest path's highest saddle over the free reactants at 298 K, in kJ/mol", "methods_and_checks": ["Single points in def2-TZVPD in PySCF, on ωB97X-D3(BJ) structures (or in a few cases ωB97X-V's) that the learned potential OrbMol-v2 proposed, with harmonic thermal terms. Each is one reaction of free molecules in the gas, which was listed by rule, and the pair may react faster in another way. Against measurements on small molecules, ωB97M-V missed three of our five marks. Its reaction enthalpies are off by 7 kJ/mol on average (8%) in 27 cases with no transition metal, which passed, and by 20 (24%) in 14 with one, which missed. Its 16 rates of abstraction are off threefold on average, which passed. Its 12 other rates are off twentyfold, and their changes between like cases by 106%, which missed. The worst are its only two of transition metals: Ti(NMe2)4 with NH3 is ten million times too slow, for no known reason, and Fe(CO)4 with H2, which changes spin, 20,000 times too fast. Its 20 activation energies are off by 7 kJ/mol (42%), which missed. In that order CCSD(T), which lacks that Ti case, is off by 6%, 16%, elevenfold, eightfold and 21%. Four more cases have no calculated rate. Nearly all the rates are of silanes and germanes, and none is of Mo, W, Ru, Rh or Ir, nor of an exchange between centres, a silylation, an addition to an oxo or a transfer of O."], "members": [{"member": "GeH(CH3)3 + Al(CH3)3 → Ge(CH3)4 + AlH(CH3)2", "ωB97M-V": 96.5, "PW6B95-D3(BJ)": 87.8, "PBE0-D3(BJ)": 84.6, "r²SCAN-D4": 83.2}, {"member": "GeH2(CH3)2 + Al(CH3)3 → GeH(CH3)3 + AlH(CH3)2", "ωB97M-V": 94.1, "PW6B95-D3(BJ)": 84.9, "PBE0-D3(BJ)": 80.6, "r²SCAN-D4": 80.7}, {"member": "GeH3CH3 + Al(CH3)3 → GeH2(CH3)2 + AlH(CH3)2", "ωB97M-V": 103.9, "PW6B95-D3(BJ)": 94.3, "PBE0-D3(BJ)": 89.7, "r²SCAN-D4": 89.9}, {"member": "GeH4 + Al(CH3)3 → GeH3CH3 + AlH(CH3)2", "ωB97M-V": 113.6, "PW6B95-D3(BJ)": 103.2, "PBE0-D3(BJ)": 98.5, "r²SCAN-D4": 99.0}, {"member": "IrH(CO)4 + Al(CH3)3 → Ir(CH3)(CO)4 + AlH(CH3)2", "ωB97M-V": 181.3, "PW6B95-D3(BJ)": 163.0, "PBE0-D3(BJ)": 173.6, "r²SCAN-D4": 171.1}, {"member": "MoH2(EtCp)2 + Al(CH3)3 → MoH(EtCp)2(CH3) + AlH(CH3)2 (EtCp is ethylcyclopentadienyl, C7H9)", "ωB97M-V": 141.2, "PW6B95-D3(BJ)": 125.3, "PBE0-D3(BJ)": 137.3, "r²SCAN-D4": 135.5}, {"member": "MoH2Cp2 + Al(CH3)3 → MoH(CH3)Cp2 + AlH(CH3)2 (Cp is cyclopentadienyl, C5H5)", "ωB97M-V": 140.8, "PW6B95-D3(BJ)": 124.4, "PBE0-D3(BJ)": 135.4, "r²SCAN-D4": 132.2}, {"member": "MoHCp(CO)3 + Al(CH3)3 → Mo(CH3)Cp(CO)3 + AlH(CH3)2 (Cp is cyclopentadienyl, C5H5)", "ωB97M-V": 167.7, "PW6B95-D3(BJ)": 154.1, "PBE0-D3(BJ)": 169.1, "r²SCAN-D4": 165.4}, {"member": "NbH3Cp2 + Al(CH3)3 → NbH2(CH3)Cp2 + AlH(CH3)2 (Cp is cyclopentadienyl, C5H5)", "ωB97M-V": 109.8, "PW6B95-D3(BJ)": 92.9, "PBE0-D3(BJ)": 101.4, "r²SCAN-D4": 102.5}, {"member": "SiH(CH3)2(N(CH3)2) + Al(CH3)3 → Si(CH3)3(N(CH3)2) + AlH(CH3)2", "ωB97M-V": 63.4, "PW6B95-D3(BJ)": 55.5, "PBE0-D3(BJ)": 56.1, "r²SCAN-D4": 58.6}, {"member": "SiH(CH3)3 + Al(CH3)3 → Si(CH3)4 + AlH(CH3)2", "ωB97M-V": 90.9, "PW6B95-D3(BJ)": 83.2, "PBE0-D3(BJ)": 78.9, "r²SCAN-D4": 78.9}, {"member": "SiH2(CH3)(N(CH3)2) + Al(CH3)3 → SiH(CH3)2(N(CH3)2) + AlH(CH3)2", "ωB97M-V": 51.0, "PW6B95-D3(BJ)": 40.9, "PBE0-D3(BJ)": 36.4, "r²SCAN-D4": 37.4}, {"member": "SiH2Cl2 + Al(CH3)3 → SiHCl2CH3 + AlH(CH3)2", "ωB97M-V": 63.4, "PW6B95-D3(BJ)": 52.7, "PBE0-D3(BJ)": 46.7, "r²SCAN-D4": 49.0}, {"member": "SiH2I2 + Al(CH3)3 → SiHI2CH3 + AlH(CH3)2", "ωB97M-V": 63.7, "PW6B95-D3(BJ)": 51.6, "PBE0-D3(BJ)": 45.8, "r²SCAN-D4": 50.4}, {"member": "SiH3N(CH3)2 + Al(CH3)3 → SiH2(CH3)(N(CH3)2) + AlH(CH3)2", "ωB97M-V": 52.6, "PW6B95-D3(BJ)": 41.6, "PBE0-D3(BJ)": 36.9, "r²SCAN-D4": 37.6}, {"member": "SiHCl2CH3 + Al(CH3)3 → SiCl2(CH3)2 + AlH(CH3)2", "ωB97M-V": 81.9, "PW6B95-D3(BJ)": 71.1, "PBE0-D3(BJ)": 66.2, "r²SCAN-D4": 69.2}, {"member": "SiHCl3 + Al(CH3)3 → SiCl3CH3 + AlH(CH3)2", "ωB97M-V": 78.2, "PW6B95-D3(BJ)": 67.3, "PBE0-D3(BJ)": 61.9, "r²SCAN-D4": 66.3}, {"member": "SiHI2CH3 + Al(CH3)3 → SiI2(CH3)2 + AlH(CH3)2", "ωB97M-V": 80.0, "PW6B95-D3(BJ)": 66.9, "PBE0-D3(BJ)": 63.2, "r²SCAN-D4": 69.2}, {"member": "TaH3Cp2 + Al(CH3)3 → TaH2(CH3)Cp2 + AlH(CH3)2 (Cp is cyclopentadienyl, C5H5)", "ωB97M-V": 112.2, "PW6B95-D3(BJ)": 95.6, "PBE0-D3(BJ)": 104.1, "r²SCAN-D4": 105.4}, {"member": "WH2Cp2 + Al(CH3)3 → WH(CH3)Cp2 + AlH(CH3)2 (Cp is cyclopentadienyl, C5H5)", "ωB97M-V": 150.0, "PW6B95-D3(BJ)": 134.5, "PBE0-D3(BJ)": 143.8, "r²SCAN-D4": 141.5}], "agreement": {"margin": 4.0, "all methods": {"on_each_member's_sign": {"agree": 20, "disagree": 0}, "on_each_pair's_order": {"agree": 175, "disagree": 1, "too_close_to_tell": 14}}, "PW6B95-D3(BJ) against ωB97M-V": {"on_each_member's_sign": {"agree": 20, "disagree": 0}, "on_each_pair's_order": {"agree": 175, "disagree": 0, "too_close_to_tell": 15}, "mean_difference": -12.3, "mean_absolute_difference_as_percent_of_the_mean_size": 12.1, "mean_absolute_difference_in_changes_between_members_as_percent_of_their_mean_size": 8.7}, "PBE0-D3(BJ) against ωB97M-V": {"on_each_member's_sign": {"agree": 20, "disagree": 0}, "on_each_pair's_order": {"agree": 177, "disagree": 0, "too_close_to_tell": 13}, "mean_difference": -11.3, "mean_absolute_difference_as_percent_of_the_mean_size": 11.2, "mean_absolute_difference_in_changes_between_members_as_percent_of_their_mean_size": 13.7}, "r²SCAN-D4 against ωB97M-V": {"on_each_member's_sign": {"agree": 20, "disagree": 0}, "on_each_pair's_order": {"agree": 177, "disagree": 0, "too_close_to_tell": 13}, "mean_difference": -10.7, "mean_absolute_difference_as_percent_of_the_mean_size": 10.5, "mean_absolute_difference_in_changes_between_members_as_percent_of_their_mean_size": 9.6}}}]}